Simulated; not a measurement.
{"series": "Reactions at a model of a hydroperoxide (silica, as Si(OOH)(OSiH3)3), at its H–OOSi(OSiH3)3: oxidative addition", "what_changes": "the molecule", "about": "These values are gathered from the members' own records, and the series may have further members that aren't given here. A pair of members is compared in the methods that have both. The methods disagree on it if two put it in opposite orders, each by more than any stated margin, and it's otherwise too close to tell if one is within that margin. Signs are counted likewise. A percentage is null where the mean size is within the margin. Agreement between methods doesn't show that they're right.", "quantities": [{"quantity": "the reaction's enthalpy at 298 K, in kJ/mol", "methods_and_checks": ["Single points in def2-TZVPD in PySCF, on ωB97X-D3(BJ) structures (or in a few cases ωB97X-V's) that the learned potential OrbMol-v2 proposed, with harmonic thermal terms. Each is one reaction of free molecules in the gas, which was listed by rule, and the pair may react faster in another way. Against measurements on small molecules, ωB97M-V missed three of our five marks. Its reaction enthalpies are off by 7 kJ/mol on average (8%) in 27 cases with no transition metal, which passed, and by 20 (24%) in 14 with one, which missed. Its 16 rates of abstraction are off threefold on average, which passed. Its 12 other rates are off twentyfold, and their changes between like cases by 106%, which missed. The worst are its only two of transition metals: Ti(NMe2)4 with NH3 is ten million times too slow, for no known reason, and Fe(CO)4 with H2, which changes spin, 20,000 times too fast. Its 20 activation energies are off by 7 kJ/mol (42%), which missed. In that order CCSD(T), which lacks that Ti case, is off by 6%, 16%, elevenfold, eightfold and 21%. Four more cases have no calculated rate. Nearly all the rates are of silanes and germanes, and none is of Mo, W, Ru, Rh or Ir, nor of an exchange between centres, a silylation, an addition to an oxo or a transfer of O. The second reactant is a small molecule that stands for one site of a surface, and its other groups only cap the bonds that would go on into the solid. It's free in the gas, so it lacks the solid's stiffness, crowding and neighbouring sites, and a cap that bends round and binds can set a value or a trend. Each molecule is taken as a monomer, though some dimerise, as many of Al's do. No site's model was checked against a measurement on a surface. So a small difference between two sites may be chance."], "members": [{"member": "CoCp(CO) + Si(OOH)(OSiH3)3 → CoH(OOSi(OSiH3)3)Cp(CO) (Cp is cyclopentadienyl, C5H5) (CoCp(CO) as a triplet)", "note": "CoCp(CO) is a fragment of the precursor CoCp(CO)2, and the cost of making it is left out. Its own record has doubts.", "ωB97M-V": -14.8, "PW6B95-D3(BJ)": -4.4, "PBE0-D3(BJ)": 2.6, "r²SCAN-D4": -63.2}, {"member": "MoCp2 + Si(OOH)(OSiH3)3 → MoH(OOSi(OSiH3)3)Cp2 (Cp is cyclopentadienyl, C5H5) (MoCp2 as a triplet)", "note": "MoCp2 is a fragment of the precursor MoH2Cp2, and the cost of making it is left out. Its own record has doubts.", "ωB97M-V": -148.3, "PW6B95-D3(BJ)": -160.9, "PBE0-D3(BJ)": -147.5, "r²SCAN-D4": -175.9}, {"member": "Ru(C2H5)Cp(CO) + Si(OOH)(OSiH3)3 → RuH(OOSi(OSiH3)3)(C2H5)Cp(CO) (Cp is cyclopentadienyl, C5H5)", "note": "Ru(C2H5)Cp(CO) is a fragment of the precursor Ru(C2H5)Cp(CO)2, and the cost of making it is left out. Its own record has doubts.", "ωB97M-V": -4.5, "PW6B95-D3(BJ)": -0.5, "PBE0-D3(BJ)": 2.5, "r²SCAN-D4": -25.9}, {"member": "Ru(tmm)(CO)2 + Si(OOH)(OSiH3)3 → RuH(OOSi(OSiH3)3)(tmm)(CO)2 (tmm is trimethylenemethane, C4H6)", "note": "Ru(tmm)(CO)2 is a fragment of the precursor Ru(tmm)(CO)3, and the cost of making it is left out. The pair has a bound form at -140 kJ/mol in ωB97M-V, far under both the free reactants and the products. Unless only a cap holds that, the molecule may stay on the site instead, or react in another way. Its own record has other doubts.", "ωB97M-V": 13.7, "PW6B95-D3(BJ)": 17.3, "PBE0-D3(BJ)": 14.2, "r²SCAN-D4": -9.8}], "agreement": {"margin": 4.0, "all methods": {"on_each_member's_sign": {"agree": 1, "disagree": 1, "too_close_to_tell": 2}, "on_each_pair's_order": {"agree": 5, "disagree": 0, "too_close_to_tell": 1}}, "PW6B95-D3(BJ) against ωB97M-V": {"on_each_member's_sign": {"agree": 3, "disagree": 0, "too_close_to_tell": 1}, "on_each_pair's_order": {"agree": 5, "disagree": 0, "too_close_to_tell": 1}, "mean_difference": 1.35, "mean_absolute_difference_as_percent_of_the_mean_size": 16.9, "mean_absolute_difference_in_changes_between_members_as_percent_of_their_mean_size": 14.0}, "PBE0-D3(BJ) against ωB97M-V": {"on_each_member's_sign": {"agree": 2, "disagree": 0, "too_close_to_tell": 2}, "on_each_pair's_order": {"agree": 5, "disagree": 0, "too_close_to_tell": 1}, "mean_difference": 6.43, "mean_absolute_difference_as_percent_of_the_mean_size": 14.2, "mean_absolute_difference_in_changes_between_members_as_percent_of_their_mean_size": 11.5}, "r²SCAN-D4 against ωB97M-V": {"on_each_member's_sign": {"agree": 3, "disagree": 1}, "on_each_pair's_order": {"agree": 6, "disagree": 0}, "mean_difference": -30.2, "mean_absolute_difference_as_percent_of_the_mean_size": 66.7, "mean_absolute_difference_in_changes_between_members_as_percent_of_their_mean_size": 17.1}}}, {"quantity": "the enthalpy of the fastest path's highest saddle over the free reactants at 298 K, in kJ/mol", "methods_and_checks": ["Single points in def2-TZVPD in PySCF, on ωB97X-D3(BJ) structures (or in a few cases ωB97X-V's) that the learned potential OrbMol-v2 proposed, with harmonic thermal terms. Each is one reaction of free molecules in the gas, which was listed by rule, and the pair may react faster in another way. Against measurements on small molecules, ωB97M-V missed three of our five marks. Its reaction enthalpies are off by 7 kJ/mol on average (8%) in 27 cases with no transition metal, which passed, and by 20 (24%) in 14 with one, which missed. Its 16 rates of abstraction are off threefold on average, which passed. Its 12 other rates are off twentyfold, and their changes between like cases by 106%, which missed. The worst are its only two of transition metals: Ti(NMe2)4 with NH3 is ten million times too slow, for no known reason, and Fe(CO)4 with H2, which changes spin, 20,000 times too fast. Its 20 activation energies are off by 7 kJ/mol (42%), which missed. In that order CCSD(T), which lacks that Ti case, is off by 6%, 16%, elevenfold, eightfold and 21%. Four more cases have no calculated rate. Nearly all the rates are of silanes and germanes, and none is of Mo, W, Ru, Rh or Ir, nor of an exchange between centres, a silylation, an addition to an oxo or a transfer of O. The second reactant is a small molecule that stands for one site of a surface, and its other groups only cap the bonds that would go on into the solid. It's free in the gas, so it lacks the solid's stiffness, crowding and neighbouring sites, and a cap that bends round and binds can set a value or a trend. Each molecule is taken as a monomer, though some dimerise, as many of Al's do. No site's model was checked against a measurement on a surface. So a small difference between two sites may be chance."], "members": [{"member": "CoCp(CO) + Si(OOH)(OSiH3)3 → CoH(OOSi(OSiH3)3)Cp(CO) (Cp is cyclopentadienyl, C5H5) (CoCp(CO) as a triplet)", "note": "CoCp(CO) is a fragment of the precursor CoCp(CO)2, and the cost of making it is left out. Its own record has doubts.", "ωB97M-V": 63.5, "PW6B95-D3(BJ)": 66.1, "PBE0-D3(BJ)": 67.0, "r²SCAN-D4": 4.1}, {"member": "MoCp2 + Si(OOH)(OSiH3)3 → MoH(OOSi(OSiH3)3)Cp2 (Cp is cyclopentadienyl, C5H5) (MoCp2 as a triplet)", "note": "MoCp2 is a fragment of the precursor MoH2Cp2, and the cost of making it is left out. Its own record has doubts.", "ωB97M-V": 16.5, "PW6B95-D3(BJ)": -2.7, "PBE0-D3(BJ)": 9.1, "r²SCAN-D4": -9.5}, {"member": "Ru(C2H5)Cp(CO) + Si(OOH)(OSiH3)3 → RuH(OOSi(OSiH3)3)(C2H5)Cp(CO) (Cp is cyclopentadienyl, C5H5)", "note": "Ru(C2H5)Cp(CO) is a fragment of the precursor Ru(C2H5)Cp(CO)2, and the cost of making it is left out. Its own record has doubts.", "ωB97M-V": 54.4, "PW6B95-D3(BJ)": 54.0, "PBE0-D3(BJ)": 49.8, "r²SCAN-D4": 22.1}, {"member": "Ru(chd)(CO)2 + Si(OOH)(OSiH3)3 → RuH(OOSi(OSiH3)3)(chd)(CO)2 (chd is 1,3-cyclohexadiene, C6H8)", "note": "Ru(chd)(CO)2 is a fragment of the precursor Ru(chd)(CO)3, and the cost of making it is left out. Its own record has doubts.", "ωB97M-V": 41.8, "PW6B95-D3(BJ)": 51.1, "PBE0-D3(BJ)": 49.3, "r²SCAN-D4": 31.9}, {"member": "Ru(tmm)(CO)2 + Si(OOH)(OSiH3)3 → RuH(OOSi(OSiH3)3)(tmm)(CO)2 (tmm is trimethylenemethane, C4H6)", "note": "Ru(tmm)(CO)2 is a fragment of the precursor Ru(tmm)(CO)3, and the cost of making it is left out. Its own record has doubts.", "ωB97M-V": 52.0, "PW6B95-D3(BJ)": 56.5, "PBE0-D3(BJ)": 48.0, "r²SCAN-D4": 24.1}], "agreement": {"margin": 4.0, "all methods": {"on_each_member's_sign": {"agree": 4, "disagree": 1}, "on_each_pair's_order": {"agree": 4, "disagree": 5, "too_close_to_tell": 1}}, "PW6B95-D3(BJ) against ωB97M-V": {"on_each_member's_sign": {"agree": 4, "disagree": 0, "too_close_to_tell": 1}, "on_each_pair's_order": {"agree": 8, "disagree": 0, "too_close_to_tell": 2}, "mean_difference": -0.64, "mean_absolute_difference_as_percent_of_the_mean_size": 15.8, "mean_absolute_difference_in_changes_between_members_as_percent_of_their_mean_size": 58.1}, "PBE0-D3(BJ) against ωB97M-V": {"on_each_member's_sign": {"agree": 5, "disagree": 0}, "on_each_pair's_order": {"agree": 7, "disagree": 0, "too_close_to_tell": 3}, "mean_difference": -1.0, "mean_absolute_difference_as_percent_of_the_mean_size": 11.8, "mean_absolute_difference_in_changes_between_members_as_percent_of_their_mean_size": 35.6}, "r²SCAN-D4 against ωB97M-V": {"on_each_member's_sign": {"agree": 4, "disagree": 1}, "on_each_pair's_order": {"agree": 4, "disagree": 5, "too_close_to_tell": 1}, "mean_difference": -31.1, "mean_absolute_difference_as_percent_of_the_mean_size": 68.1, "mean_absolute_difference_in_changes_between_members_as_percent_of_their_mean_size": 98.8}}}]}